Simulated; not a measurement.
{"material": "P-3m1 GeSb₄Te₇(0001) on P6₃/m Si₃N₄(10-10)", "family": "junctions of semiconductors and insulators", "design": {"substrate": "Si3N4", "film": "GeSb4Te7", "fit": 1}, "method": "Our DFT code. r²SCAN+rVV10 with PAW at 480 eV and a dipole correction, on two stoichiometric slabs that meet at one interface, in vacuum. A metal's slab is about 12 Å thick, and another's about 18 to 22 Å, or less in the densest crystals. The learned potential PET-MAD, with D3, thins the strained film, relaxes each slab's far face, and searches the placings of a few stored endings. It moves a magnetic metal, and some other magnets, only as a whole, and those thin as a usual metal does. For up to three pairs of endings, DFT then relaxes up to 6 Å on each side of the interface, with the rest of the film rigid, and the same atoms of each slab alone. The values are those of the pair with the highest work of separation less the cost of its two cuts, which is the potential's less what the bare slabs gain in DFT. Band edges are the unstrained bulk crystals' in HSE06, plus spin–orbit shifts from r²SCAN in VASP where an element is as heavy as Cu (in a magnet, only with Se, Br, Te or I). They are lined up by the atoms' potentials in each slab's middle, and followed to the interface along any field there. Where a metal's carriers enter r²SCAN's own bands, they are read just behind the relaxed atoms. The crystals were relaxed once beforehand in VASP's r²SCAN+rVV10, and PET-MAD ranked their faces.", "check_against_measurements": {"summary": "The valence offsets were compared with published measurements on 103 pairs, whatever face was measured, and the conduction offsets on 40, many of them derived from measured gaps. They were 0.91 and 0.93 eV off (root mean square). Half of the valence offsets were within 0.38 eV, but 19 missed by over 1 eV, and the worst by 3.9 eV. Sorted afterwards, those with a face that is said to be made neutral by a partly filled plane, or with a warning of a field, did no better than predicting no change, and those with a gap of over 6 eV were about 1.2 eV off. The work and the dipole are unchecked. About a fifth of the library was added after this comparison: most of its magnets, ordered alloys and semimetals, every crystal of over 24 atoms, and those with Pr, Nd or a noble gas.", "properties": {"valence offset": {"bar": "missed, with a mean error in a change of 0.92 eV, against a bar of 0.35 and 1.76 for predicting no change", "least_change_taken_as_resolved": "0.95 eV"}, "conduction offset": {"bar": "missed, with a mean error in a change of 0.70 eV, against a bar of 0.35 and 1.42 for predicting no change", "least_change_taken_as_resolved": "0.95 eV"}}}, "no_result": "The band edges of bulk GeSb₄Te₇ couldn't be calculated, so no DFT was run on the interface. The electrons did not reach self-consistency.", "run_times": ["r²SCAN+rVV10 potentials and edges of a bulk crystal in our DFT code, 2 runs (12 to 14 atoms): 7 to 17 s each on 16 vCPUs (AMD EPYC).", "HSE06 band edges of a bulk crystal in our DFT code, 2 runs (12 to 14 atoms): 12 to 36 s each on 16 vCPUs (AMD EPYC).", "a step, with no result: 393 s on 16 vCPUs (AMD EPYC).", "structure search with the learned potential PET-MAD and D3 (174 atoms): 465 s on 16 vCPUs (Intel Xeon)."]}